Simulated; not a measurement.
{"material": "amorphous Sb₂₃Ge₁₃Se₆₄", "family": "chalcogenide glasses", "design": {"Ge": 13, "As": 0, "Sb": 23, "Si": 0, "Ga": 0, "chalcogens": {"Se": 100}}, "nominal_atomic_percent": {"Sb": 23, "Ge": 13, "Se": 64.0}, "method": "One small cell of this glass, which a learned potential quenched from the melt. r²SCAN-D3 in the DFT code relaxed the atoms without spin, in a cell whose volume the potential had set, and HSE06 was run on the result. A gap lies between a cell's highest filled and lowest empty levels at Γ. The gap without tail states leaves about four orbitals per hundred atoms out of each band. The formation energy is from the elements' crystals, with no correction. The quench is many orders of magnitude faster than any real melt's, and the glass has no hydrogen or pores, so a deposited film may be denser or lighter. This composition may crystallise or unmix when it is really melted. In tests r²SCAN-D3 lowered the potential's resting cells by 20 to 75 meV/atom, so the potential's structures are approximate.", "check_against_measurements": "None of these values has been checked against measurements.", "atoms_in_the_cell": {"Ge": 10, "Sb": 18, "Se": 50}, "shows_crystalline_order": false, "formation_energy_ev_per_atom": -0.195, "relaxation": {"converged": true, "steps": 15, "energy_change_ev": -1.316, "largest_force_left_ev_per_angstrom": 0.038}, "structure_from_the_learned_potential": {"cubic_cell_side_angstrom": 13.438, "positions_angstrom": {"Ge": [[9.916, 0.352, 8.929], [7.104, 4.237, 5.26], [9.388, 9.561, 6.897], [0.744, 4.827, 2.267], [3.507, 11.408, 7.819], [7.144, 11.046, 8.453], [9.82, 3.152, 6.491], [4.143, 3.707, 3.388], [5.489, 4.828, 10.857], [11.386, 10.857, 1.565]], "Sb": [[8.116, 5.588, 0.228], [13.24, 9.411, 7.828], [9.876, 6.182, 8.16], [2.063, 6.46, 7.376], [1.619, 3.627, 12.179], [0.283, 7.185, 11.085], [9.73, 2.104, 1.182], [11.883, 13.291, 4.033], [3.925, 11.151, 12.842], [5.86, 1.974, 9.04], [1.338, 1.452, 5.428], [5.121, 12.216, 2.756], [8.487, 9.59, 0.55], [5.468, 2.324, 13.392], [2.409, 0.959, 9.143], [3.746, 8.802, 2.242], [11.533, 0.652, 11.778], [12.223, 7.354, 1.258]], "Se": [[1.156, 1.17, 11.512], [12.599, 12.894, 1.516], [7.846, 4.163, 7.589], [6.275, 6.999, 10.316], [10.256, 4.22, 13.176], [10.83, 9.998, 12.858], [9.241, 11.088, 2.555], [8.766, 9.478, 9.185], [4.68, 4.874, 13.089], [5.28, 5.726, 2.633], [7.54, 10.899, 6.126], [1.685, 11.898, 9.257], [4.566, 0.496, 10.739], [1.406, 6.666, 0.909], [7.267, 3.24, 10.938], [2.778, 11.313, 1.824], [0.236, 2.984, 0.858], [4.162, 0.074, 6.977], [6.318, 6.379, 4.659], [9.098, 7.417, 1.885], [4.005, 3.982, 9.214], [11.752, 8.135, 9.609], [9.19, 3.701, 4.265], [11.617, 4.463, 7.232], [0.651, 12.414, 5.124], [13.325, 4.688, 10.512], [2.258, 7.925, 9.541], [12.631, 2.314, 4.19], [4.658, 8.702, 13.253], [2.094, 4.582, 4.259], [9.915, 0.763, 6.595], [7.262, 2.743, 1.802], [11.492, 12.305, 9.868], [9.116, 0.315, 12.846], [5.348, 2.668, 5.165], [5.048, 10.21, 9.197], [8.331, 7.096, 11.504], [12.737, 9.346, 2.826], [11.375, 10.737, 6.49], [13.43, 7.434, 6.173], [12.118, 5.588, 3.148], [3.832, 8.017, 6.216], [9.556, 7.424, 5.9], [6.051, 12.358, 0.324], [0.273, 1.869, 7.717], [10.584, 2.331, 10.03], [2.733, 10.08, 5.938], [5.925, 9.799, 3.247], [3.666, 1.934, 1.869], [7.702, 13.082, 9.628]]}}, "structure_relaxed_by_dft": {"cubic_cell_side_angstrom": 13.438, "positions_angstrom": {"Ge": [[9.95, 0.445, 9.007], [7.103, 4.188, 5.279], [9.311, 9.705, 6.894], [0.69, 4.885, 2.132], [3.705, 11.623, 8.108], [7.19, 11.184, 8.616], [9.813, 3.255, 6.653], [4.112, 3.637, 3.23], [5.613, 4.862, 10.875], [11.142, 10.753, 1.502]], "Sb": [[8.129, 5.276, 0.041], [13.331, 9.624, 7.582], [9.855, 6.381, 8.212], [2.242, 6.623, 7.245], [1.516, 3.935, 12.144], [0.213, 7.43, 10.962], [9.846, 2.167, 1.284], [11.88, 13.139, 3.94], [3.85, 10.825, 12.857], [5.776, 1.774, 9.146], [1.31, 1.399, 5.358], [5.247, 11.702, 2.722], [8.201, 9.299, 0.748], [5.829, 2.148, 13.203], [2.145, 1.31, 9.086], [3.687, 8.2, 2.19], [11.413, 0.79, 11.883], [11.708, 7.177, 1.217]], "Se": [[0.878, 1.5, 11.324], [12.418, 12.734, 1.393], [7.78, 4.223, 7.599], [6.471, 7.027, 10.369], [10.49, 4.267, 13.227], [10.465, 9.868, 12.87], [9.048, 10.923, 2.65], [8.842, 9.624, 9.235], [4.662, 4.561, 13.061], [5.405, 5.657, 2.516], [7.47, 11.125, 6.264], [1.736, 12.148, 9.268], [4.471, 0.761, 11.057], [1.488, 6.531, 0.683], [7.448, 3.396, 11.133], [2.822, 10.96, 1.908], [0.306, 2.971, 0.807], [4.721, 0.047, 7.132], [6.288, 6.312, 4.646], [9.098, 7.108, 1.997], [4.171, 4.205, 9.166], [11.751, 8.261, 9.297], [9.218, 3.568, 4.385], [11.59, 4.63, 7.342], [0.647, 12.298, 4.976], [13.106, 4.994, 10.55], [2.28, 7.994, 9.476], [12.642, 2.165, 4.021], [4.452, 8.293, 13.145], [2.064, 4.524, 4.09], [9.737, 0.878, 6.69], [7.477, 2.918, 1.879], [11.449, 12.374, 10.02], [8.988, 0.485, 12.966], [5.253, 2.736, 5.138], [5.159, 10.366, 9.515], [8.55, 7.097, 11.538], [12.486, 9.196, 2.659], [11.304, 10.88, 6.452], [0.235, 7.651, 5.971], [12.158, 5.586, 3.216], [4.127, 8.208, 6.292], [9.484, 7.549, 5.93], [6.008, 12.029, 0.231], [0.087, 1.898, 7.542], [10.55, 2.434, 10.057], [3.101, 10.298, 6.154], [6.009, 9.266, 3.119], [3.832, 1.872, 1.768], [7.759, 13.15, 9.865]]}}, "run_times": ["a learned potential's quench at 0.5 K/ps in LAMMPS, 4 melts to a run, 4 runs (400 atoms): 7,168 to 7,198 s each on 4 vCPUs (AMD EPYC).", "a learned potential's quench of 6 small cells in LAMMPS (78 atoms): 289 s on 4 vCPUs (AMD EPYC).", "r²SCAN-D3 relaxation, 6 runs (78 to 80 atoms): 125 to 429 s each on 16 vCPUs (AMD EPYC, Intel Xeon).", "r²SCAN-D3 single point, 6 runs (78 to 80 atoms): 16 to 20 s each on 16 vCPUs (AMD EPYC, Intel Xeon).", "HSE06 single point, 6 runs (78 to 80 atoms): 28 to 48 s each on 16 vCPUs (AMD EPYC)."]}